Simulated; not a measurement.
{"material": "Pnma PbBr₂(001) on C2/m As₂Te₃(001)", "family": "junctions of semiconductors and insulators", "design": {"substrate": "As2Te3", "film": "PbBr2", "fit": 1}, "method": "One abrupt interface between two stoichiometric slabs in vacuum, at 0 K, with the film strained to the substrate. Indices are on the axes of each space group's standard setting. Each crystal was relaxed beforehand in r²SCAN+rVV10 in VASP. The learned potential PET-MAD ranked its faces and endings, and with D3 chose the arrangement, and but for magnetic metals and some other magnets set the film's thinning and inner displacements and each slab's far face, which DFT holds as they are. r²SCAN+rVV10 in our DFT code (PAW, 480 eV, dipole correction) relaxed up to 6 Å on each side of the interface, and the same atoms of each slab alone, for up to three pairs of endings. The values are those of the pair with the highest work of separation less the cost of its two cuts, which is the potential's less what the bare slabs gain in DFT. Band edges are those of the unstrained bulk crystals in HSE06, plus any spin–orbit shift, lined up by the atoms' potentials in each slab's middle, and followed to the interface along any field there. The spin–orbit shifts of As₂Te₃ and PbBr₂ are HSE06's own, on that build. They're how far the whole zone's edges move, against the mean potential, when the coupling is turned on.", "check_against_measurements": {"summary": "The valence offsets were compared with published measurements on 103 pairs, whatever face was measured, and the conduction offsets on 40, many of them derived from measured gaps. They were 0.91 and 0.93 eV off (root mean square). Half of the valence offsets were within 0.38 eV, but 19 missed by over 1 eV, and the worst by 3.9 eV. Sorted afterwards, those with a face that is said to be made neutral by a partly filled plane, or with a warning of a field, did no better than predicting no change, and those with a gap of over 6 eV were about 1.2 eV off. The work and the dipole are unchecked. About a fifth of the library was added after this comparison: most of its magnets, ordered alloys and semimetals, every crystal of over 24 atoms, and those with Pr, Nd or a noble gas.", "properties": {"valence offset": {"bar": "missed, with a mean error in a change of 0.92 eV, against a bar of 0.35 and 1.76 for predicting no change", "least_change_taken_as_resolved": "0.95 eV"}, "conduction offset": {"bar": "missed, with a mean error in a change of 0.70 eV, against a bar of 0.35 and 1.42 for predicting no change", "least_change_taken_as_resolved": "0.95 eV"}}}, "known_limit": "Our DFT code often warns that a k-mesh, which is shifted off Γ, lacks the crystal's symmetry. For 107 bulk crystals with that warning, the HSE06 gaps were within 0.1 eV of VASP's. Its effect on the slabs is untested.", "warnings": ["Nothing tests how far the two crystals would react in time, or whether this interface could be grown. Other faces, endings or oxygen contents can give very different values."], "caution": "Some of these results are doubtful; see the notes after them.", "substrate": {"formula": "As2Te3", "space_group": "C2/m", "lattice_lengths_A": [14.653, 4.022, 10.022], "face": "(001)", "cells_in_the_ending": 1, "outer_planes_before_relaxing": "As, Te at 1.0 Å, Te at 1.5 Å, As at 3.0 Å", "on_the_relaxed_bare_face": "each element's outermost atom lies at a depth of 0.0 Å for As and 0.8 Å for Te", "hse06_gap_eV": 0.58, "r2scan_rvv10_gap_without_spin_orbit_coupling_eV": 0.57, "spin_orbit_coupling_included": true, "bare_ionisation_energy_eV": 4.83, "bare_electron_affinity_eV": 4.25}, "film": {"formula": "PbBr2", "space_group": "Pnma", "lattice_lengths_A": [8.011, 4.732, 9.574], "face": "(001)", "cells_in_the_ending": 1, "outer_planes_before_relaxing": "Br, PbBr at 0.7 Å, PbBr at 2.4 Å", "on_the_relaxed_bare_face": "each element's outermost atom lies at a depth of 0.0 Å for Br and 0.9 Å for Pb", "note": "The lattice lengths are the unstrained crystal's, and the bare levels the strained film's.", "hse06_gap_eV": 3.39, "r2scan_rvv10_gap_without_spin_orbit_coupling_eV": 3.55, "spin_orbit_coupling_included": true, "bare_ionisation_energy_eV": 6.95, "bare_electron_affinity_eV": 3.55}, "fit": "3 cells of PbBr₂(001) on 4 of As₂Te₃(001), with [100] along [010], in 117.9 Å² and 192 atoms; the film is strained by +3.2% and +0.4% in the plane and −1.6% along its normal", "values": {"valence_offset_eV": -2.06, "conduction_offset_eV": 0.75, "work_of_separation_J_per_m2": 0.23, "shortest_distance_across_A": 3.23, "interface_dipole_eV": 0.05, "alignment": "straddling (type I), with the lower conduction edge in As₂Te₃ and the higher valence edge in As₂Te₃"}, "standard_errors": {}, "definitions": {"valence_offset_eV": "The film's valence edge less the substrate's.", "conduction_offset_eV": "The film's conduction edge less the substrate's.", "work_of_separation_J_per_m2": "The energy to part the interface into two relaxed slabs, with the film still strained.", "shortest_distance_across_A": "The shortest distance between an atom of the substrate and one of the film.", "interface_dipole_eV": "How far joining raises the film's levels against the substrate's, from where a common vacuum level puts them."}, "search": ["the learned potential PET-MAD, with D3's dispersion, relaxed 32 placings, and has a work of separation of 0.23 J/m² for this one", "As₂Te₃ ends, before relaxing and in one cell of its face, in As, Te at 1.0 Å, Te at 1.5 Å, As at 3.0 Å", "PbBr₂ ends, before relaxing and in one cell of its face, in Br, PbBr at 0.7 Å, PbBr at 2.4 Å"], "other_endings": [], "bonding": "shortest distance across 3.23 Å (Br–As, the film's atom first); contacts within 1.17 times their covalent radii and 0.7 Å of both atoms' shortest: none", "structure": {"cell_A": [[-8.043, 0.0, 0.0], [0.0, -14.653, 0.0], [0.0, 0.0, 61.44]], "symbols": "As Te Te As Te Te As Te Te As As Te Te As Te Te As Te Te As As Te Te As Te Te As Te Te As As Te Te As Te Te As Te Te As As Te Te As Te Te As Te Te As As Te Te As Te Te As Te Te As As Te Te As Te Te As Te Te As As Te Te As Te Te As Te Te As As Te Te As Te Te As Te Te As As Te Te As Te Te As Te Te As As Te Te As Te Te As Te Te As As Te Te As Te Te As Te Te As Br Pb Br Br Pb Br Br Pb Br Br Pb Br Br Pb Br Br Pb Br Br Pb Br Br Pb Br Br Pb Br Br Pb Br Br Pb Br Br Pb Br Br Pb Br Br Pb Br Br Pb Br Br Pb Br Br Pb Br Br Pb Br Br Pb Br Br Pb Br Br Pb Br Br Pb Br Br Pb Br Br Pb Br", "substrate_atoms": 120, "positions_from_the_learned_potential_A": [[-4.01, -0.35, 6.61], [-6.03, -5.22, 7.46], [-6.02, -1.42, 8.05], [-4.03, -6.03, 9.43], [-4.02, -3.52, 10.52], [-6.03, -7.03, 11.18], [-6.03, -4.5, 12.28], [-6.03, -1.88, 13.73], [-4.02, -5.41, 14.21], [-4.02, -2.97, 15.23], [-6.03, -6.78, 16.49], [-6.03, -4.35, 17.51], [-6.03, -0.54, 17.98], [-4.02, -5.25, 19.44], [-4.02, -2.72, 20.53], [-6.03, -6.23, 21.18], [-6.03, -3.69, 22.26], [-6.03, -1.07, 23.72], [-4.02, -4.6, 24.2], [-4.02, -2.16, 25.22], [-6.03, -5.97, 26.48], [-6.03, -3.54, 27.5], [-4.02, -7.06, 27.97], [-4.02, -4.44, 29.43], [-4.08, -1.9, 30.47], [-6.03, -5.43, 31.17], [-6.07, -2.91, 32.24], [-6.16, -0.21, 33.65], [-4.1, -3.74, 34.27], [-4.17, -1.28, 35.11], [-8.03, -0.35, 6.61], [-2.01, -5.22, 7.46], [-2.0, -1.42, 8.05], [-0.0, -6.03, 9.43], [-8.04, -3.52, 10.52], [-2.01, -7.03, 11.18], [-2.01, -4.5, 12.28], [-2.01, -1.88, 13.73], [0.0, -5.41, 14.21], [-8.04, -2.97, 15.23], [-2.01, -6.78, 16.49], [-2.01, -4.35, 17.51], [-2.01, -0.54, 17.98], [-8.04, -5.25, 19.44], [0.0, -2.72, 20.53], [-2.01, -6.23, 21.18], [-2.01, -3.69, 22.26], [-2.01, -1.07, 23.72], [0.0, -4.6, 24.2], [-8.04, -2.16, 25.22], [-2.01, -5.97, 26.48], [-2.01, -3.54, 27.5], [-8.04, -7.06, 27.97], [-8.04, -4.44, 29.43], [-0.05, -1.91, 30.52], [-2.01, -5.41, 31.16], [-2.05, -2.9, 32.27], [-2.06, -0.22, 33.78], [-0.08, -3.8, 34.08], [-0.04, -1.42, 35.11], [-2.0, -7.68, 6.61], [-4.02, -12.55, 7.46], [-4.01, -8.75, 8.05], [-2.01, -13.35, 9.43], [-2.01, -10.85, 10.52], [-4.02, -14.36, 11.18], [-4.02, -11.83, 12.28], [-4.02, -9.21, 13.73], [-2.01, -12.73, 14.21], [-2.01, -10.3, 15.23], [-4.02, -14.11, 16.49], [-4.02, -11.68, 17.51], [-4.02, -7.87, 17.98], [-2.01, -12.58, 19.44], [-2.01, -10.05, 20.53], [-4.02, -13.55, 21.18], [-4.02, -11.02, 22.26], [-4.02, -8.4, 23.72], [-2.01, -11.92, 24.2], [-2.01, -9.49, 25.22], [-4.02, -13.3, 26.48], [-4.02, -10.87, 27.5], [-2.01, -14.39, 27.97], [-2.01, -11.77, 29.43], [-1.95, -9.28, 30.59], [-4.02, -12.77, 31.19], [-3.96, -10.27, 32.31], [-3.88, -7.52, 33.53], [-1.93, -11.06, 34.28], [-1.98, -8.6, 35.13], [-6.02, -7.68, 6.61], [-8.04, -12.55, 7.46], [-8.03, -8.75, 8.05], [-6.04, -13.35, 9.43], [-6.03, -10.85, 10.52], [-0.0, -14.36, 11.18], [-0.0, -11.83, 12.28], [-0.0, -9.21, 13.73], [-6.03, -12.73, 14.21], [-6.03, -10.3, 15.23], [-0.0, -14.11, 16.49], [0.0, -11.68, 17.51], [-8.04, -7.87, 17.98], [-6.03, -12.58, 19.44], [-6.03, -10.05, 20.53], [0.0, -13.55, 21.18], [-0.0, -11.02, 22.26], [-0.0, -8.4, 23.72], [-6.03, -11.92, 24.2], [-6.03, -9.49, 25.22], [-0.0, -13.3, 26.48], [0.0, -10.87, 27.5], [-6.03, -14.39, 27.97], [-6.03, -11.77, 29.43], [-5.97, -9.26, 30.55], [-0.01, -12.75, 31.19], [-8.02, -10.26, 32.35], [-8.0, -7.54, 33.71], [-5.92, -10.98, 34.44], [-5.86, -8.45, 35.07], [-3.55, -8.91, 54.83], [-1.78, -6.46, 53.9], [-6.48, -6.46, 54.14], [-0.68, -8.91, 52.5], [-5.55, -8.9, 52.63], [-3.5, -6.47, 51.66], [-7.66, -6.46, 50.04], [-1.61, -8.9, 49.34], [-4.9, -8.9, 49.23], [-2.61, -6.46, 47.78], [-5.9, -6.46, 47.67], [-7.9, -8.9, 46.97], [-3.88, -8.89, 45.33], [-1.88, -6.46, 44.63], [-6.64, -6.46, 44.51], [-0.88, -8.9, 43.07], [-5.63, -8.9, 42.96], [-3.64, -6.47, 42.27], [-7.49, -6.45, 40.67], [-1.64, -8.93, 39.87], [-4.74, -8.91, 39.82], [-2.46, -6.46, 38.23], [-5.76, -6.46, 38.41], [-7.7, -8.95, 37.68], [-3.55, -13.79, 54.83], [-1.78, -11.35, 53.9], [-6.48, -11.35, 54.14], [-0.68, -13.79, 52.5], [-5.55, -13.79, 52.63], [-3.5, -11.35, 51.66], [-7.66, -11.35, 50.04], [-1.61, -13.78, 49.34], [-4.9, -13.79, 49.23], [-2.61, -11.34, 47.78], [-5.9, -11.35, 47.67], [-7.9, -13.78, 46.97], [-3.88, -13.78, 45.33], [-1.88, -11.35, 44.63], [-6.64, -11.35, 44.51], [-0.88, -13.79, 43.07], [-5.63, -13.79, 42.96], [-3.64, -11.33, 42.27], [-7.51, -11.4, 40.64], [-1.45, -13.74, 39.77], [-4.66, -13.79, 39.78], [-2.49, -11.32, 38.22], [-5.8, -11.36, 38.31], [-7.58, -13.67, 37.48], [-3.55, -4.02, 54.83], [-1.78, -1.58, 53.9], [-6.48, -1.58, 54.14], [-0.68, -4.02, 52.5], [-5.55, -4.02, 52.63], [-3.5, -1.58, 51.66], [-7.66, -1.58, 50.04], [-1.61, -4.01, 49.34], [-4.9, -4.02, 49.23], [-2.61, -1.57, 47.78], [-5.9, -1.58, 47.67], [-7.9, -4.01, 46.97], [-3.88, -4.01, 45.33], [-1.88, -1.58, 44.63], [-6.64, -1.58, 44.51], [-0.88, -4.02, 43.07], [-5.63, -4.02, 42.96], [-3.66, -1.57, 42.29], [-7.49, -1.53, 40.62], [-1.48, -4.05, 39.8], [-4.66, -4.01, 39.81], [-2.38, -1.61, 38.21], [-5.65, -1.56, 38.4], [-7.54, -4.07, 37.61]], "relaxed_positions_A": [[-4.01, -0.35, 6.61], [-6.03, -5.22, 7.46], [-6.02, -1.42, 8.05], [-4.03, -6.03, 9.43], [-4.02, -3.52, 10.52], [-6.03, -7.03, 11.18], [-6.03, -4.5, 12.28], [-6.03, -1.88, 13.73], [-4.02, -5.41, 14.21], [-4.02, -2.97, 15.23], [-6.03, -6.78, 16.49], [-6.03, -4.35, 17.51], [-6.03, -0.54, 17.98], [-4.02, -5.25, 19.44], [-4.02, -2.72, 20.53], [-6.03, -6.23, 21.18], [-6.03, -3.69, 22.26], [-6.03, -1.07, 23.72], [-4.02, -4.6, 24.2], [-4.02, -2.16, 25.22], [-6.03, -5.97, 26.48], [-6.03, -3.54, 27.5], [-4.02, -7.06, 27.97], [-4.02, -4.44, 29.43], [-4.08, -1.93, 30.52], [-6.03, -5.44, 31.15], [-6.07, -2.96, 32.26], [-6.14, -0.27, 33.6], [-4.1, -3.77, 34.31], [-4.14, -1.31, 35.11], [-8.03, -0.35, 6.61], [-2.01, -5.22, 7.46], [-2.0, -1.42, 8.05], [-0.0, -6.03, 9.43], [-8.04, -3.52, 10.52], [-2.01, -7.03, 11.18], [-2.01, -4.5, 12.28], [-2.01, -1.88, 13.73], [0.0, -5.41, 14.21], [-8.04, -2.97, 15.23], [-2.01, -6.78, 16.49], [-2.01, -4.35, 17.51], [-2.01, -0.54, 17.98], [-8.04, -5.25, 19.44], [0.0, -2.72, 20.53], [-2.01, -6.23, 21.18], [-2.01, -3.69, 22.26], [-2.01, -1.07, 23.72], [0.0, -4.6, 24.2], [-8.04, -2.16, 25.22], [-2.01, -5.97, 26.48], [-2.01, -3.54, 27.5], [-8.04, -7.06, 27.97], [-8.04, -4.44, 29.43], [-0.04, -1.94, 30.57], [-2.01, -5.42, 31.15], [-2.03, -2.95, 32.28], [-2.05, -0.27, 33.72], [-0.07, -3.83, 34.09], [-0.04, -1.43, 35.09], [-2.0, -7.68, 6.61], [-4.02, -12.55, 7.46], [-4.01, -8.75, 8.05], [-2.01, -13.35, 9.43], [-2.01, -10.85, 10.52], [-4.02, -14.36, 11.18], [-4.02, -11.83, 12.28], [-4.02, -9.21, 13.73], [-2.01, -12.73, 14.21], [-2.01, -10.3, 15.23], [-4.02, -14.11, 16.49], [-4.02, -11.68, 17.51], [-4.02, -7.87, 17.98], [-2.01, -12.58, 19.44], [-2.01, -10.05, 20.53], [-4.02, -13.55, 21.18], [-4.02, -11.02, 22.26], [-4.02, -8.4, 23.72], [-2.01, -11.92, 24.2], [-2.01, -9.49, 25.22], [-4.02, -13.3, 26.48], [-4.02, -10.87, 27.5], [-2.01, -14.39, 27.97], [-2.01, -11.77, 29.43], [-1.96, -9.28, 30.63], [-4.02, -12.77, 31.17], [-3.96, -10.3, 32.32], [-3.9, -7.56, 33.5], [-1.95, -11.08, 34.27], [-1.98, -8.62, 35.11], [-6.02, -7.68, 6.61], [-8.04, -12.55, 7.46], [-8.03, -8.75, 8.05], [-6.04, -13.35, 9.43], [-6.03, -10.85, 10.52], [-0.0, -14.36, 11.18], [0.0, -11.83, 12.28], [0.0, -9.21, 13.73], [-6.03, -12.73, 14.21], [-6.03, -10.3, 15.23], [0.0, -14.11, 16.49], [0.0, -11.68, 17.51], [-8.04, -7.87, 17.98], [-6.03, -12.58, 19.44], [-6.03, -10.05, 20.53], [0.0, -13.55, 21.18], [0.0, -11.02, 22.26], [0.0, -8.4, 23.72], [-6.03, -11.92, 24.2], [-6.03, -9.49, 25.22], [0.0, -13.3, 26.48], [0.0, -10.87, 27.5], [-6.03, -14.39, 27.97], [-6.03, -11.77, 29.43], [-5.98, -9.27, 30.58], [0.0, -12.76, 31.17], [-8.03, -10.29, 32.34], [-7.99, -7.57, 33.65], [-5.94, -11.02, 34.43], [-5.87, -8.5, 35.06], [-3.56, -8.91, 54.78], [-1.79, -6.46, 53.85], [-6.49, -6.46, 54.09], [-0.69, -8.91, 52.45], [-5.56, -8.91, 52.58], [-3.51, -6.47, 51.61], [-7.66, -6.46, 49.99], [-1.62, -8.9, 49.29], [-4.91, -8.9, 49.18], [-2.62, -6.46, 47.74], [-5.9, -6.47, 47.62], [-7.91, -8.9, 46.92], [-3.89, -8.9, 45.28], [-1.88, -6.46, 44.58], [-6.65, -6.46, 44.47], [-0.89, -8.9, 43.02], [-5.64, -8.9, 42.91], [-3.64, -6.47, 42.24], [-7.48, -6.45, 40.66], [-1.65, -8.93, 39.84], [-4.75, -8.91, 39.79], [-2.46, -6.46, 38.22], [-5.78, -6.46, 38.38], [-7.72, -8.94, 37.67], [-3.56, -13.79, 54.78], [-1.79, -11.35, 53.85], [-6.49, -11.35, 54.09], [-0.69, -13.79, 52.45], [-5.56, -13.79, 52.58], [-3.51, -11.35, 51.61], [-7.66, -11.35, 49.99], [-1.62, -13.78, 49.29], [-4.91, -13.79, 49.18], [-2.62, -11.34, 47.74], [-5.9, -11.35, 47.62], [-7.91, -13.78, 46.92], [-3.89, -13.78, 45.28], [-1.88, -11.35, 44.58], [-6.65, -11.35, 44.47], [-0.89, -13.79, 43.02], [-5.64, -13.79, 42.91], [-3.64, -11.33, 42.23], [-7.5, -11.39, 40.62], [-1.45, -13.74, 39.74], [-4.66, -13.79, 39.75], [-2.5, -11.32, 38.22], [-5.81, -11.36, 38.25], [-7.58, -13.68, 37.47], [-3.56, -4.02, 54.78], [-1.79, -1.58, 53.85], [-6.49, -1.58, 54.09], [-0.69, -4.02, 52.45], [-5.56, -4.02, 52.58], [-3.51, -1.58, 51.61], [-7.66, -1.58, 49.99], [-1.62, -4.01, 49.29], [-4.91, -4.02, 49.18], [-2.62, -1.57, 47.74], [-5.9, -1.58, 47.62], [-7.91, -4.01, 46.92], [-3.89, -4.01, 45.28], [-1.88, -1.58, 44.58], [-6.65, -1.58, 44.47], [-0.89, -4.02, 43.02], [-5.64, -4.02, 42.91], [-3.65, -1.57, 42.25], [-7.46, -1.53, 40.62], [-1.49, -4.05, 39.78], [-4.67, -4.01, 39.79], [-2.37, -1.6, 38.19], [-5.68, -1.56, 38.36], [-7.55, -4.06, 37.62]], "largest_force_eV_per_A": 0.057}, "notes_on_the_results": {"warnings": ["The comparison with measurements had no search of the whole zone, and took every spin–orbit shift from r²SCAN, so it doesn't test how the edges of As₂Te₃ and PbBr₂ are found here."]}, "run_times": ["structure search with the learned potential PET-MAD and D3 (192 atoms): 314 s on 16 vCPUs (Intel Xeon).", "r²SCAN+rVV10 potentials and edges of a bulk crystal in our DFT code, 2 runs (10 to 12 atoms): 5 to 6 s each on 16 vCPUs (AMD EPYC).", "HSE06 band edges of a bulk crystal in our DFT code, 2 runs (10 to 12 atoms): 11 to 19 s each on 16 vCPUs (AMD EPYC).", "r²SCAN+rVV10 relaxation of a slab in our DFT code, 3 runs (72 to 192 atoms): 51 to 785 s each on 16 vCPUs (Intel Xeon).", "r²SCAN+rVV10 single point of a slab in our DFT code, 3 runs (72 to 192 atoms): 45 to 1,361 s each on 16 vCPUs (Intel Xeon).", "HSE06 band edges of As₂Te₃, at listed points and over the zone, in our DFT code (10 atoms): 22 s on 16 vCPUs (AMD EPYC).", "HSE06 band edges of As₂Te₃ over the zone, without and with spin–orbit coupling, each started from r²SCAN, in our DFT code (10 atoms): 510 s on 16 vCPUs (Intel Xeon).", "HSE06 band edges of PbBr₂, at listed points and over the zone, in our DFT code (12 atoms): 16 s on 16 vCPUs (AMD EPYC).", "HSE06 band edges of PbBr₂ over the zone, without and with spin–orbit coupling, each started from r²SCAN, in our DFT code (12 atoms): 86 s on 16 vCPUs (Intel Xeon)."]}